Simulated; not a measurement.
{"series": "Adsorption of the methylchlorosilanes on fluorinated α-Al₂O₃(0001), with 15.3 bridging F per nm², beyond DFT", "what_changes": "the number of Cl", "about": "These values are gathered from the members' own records, and the series may have further members that aren't given here. A pair of members is compared in the methods that have both. The methods disagree on it if two put it in opposite orders, each by more than any stated margin, and it's otherwise too close to tell if one is within that margin. Signs are counted likewise. A percentage is null where the mean size is within the margin. Agreement between methods doesn't show that they're right.", "quantities": [{"quantity": "adsorption energy, in eV", "methods_and_checks": ["Plane-wave PAW DFT, with one adsorbate in a periodic slab's cell. A learned potential proposed the poses, r²SCAN+rVV10 relaxed the best, and the other functionals took its lowest structure, which they relaxed again on metals and left as it was elsewhere, so another form may be lower in them. Each value is for the lowest structure found in which the adsorbate stays whole, counted from the clean slab and the free adsorbate, and is negative for binding. A member that reacted in every start, or in effect in its lowest structure, is missing. Reactions weren't searched for and no barrier was calculated, so a member with no remark on a lower product may be only metastable too. Members can also differ in their cell, as each one's coverage shows, and unlike surfaces in their slab's thickness and in how fully they're ended. The methods beyond DFT are single points on r²SCAN+rVV10's structures. The RPA takes the whole slab and PBEsol's orbitals, and rSE adds renormalised single excitations. A CCSD(T)-corrected value is RPA+rSE's on the slab, or failing that r²SCAN+rVV10's, plus CCSD(T)'s difference from it on a capped cluster."], "members": [{"member": "SiMe3Cl", "note": "0.7 per nm²; no bond to the surface; in r²SCAN+rVV10 its class is unchecked against measurements; in RPA+rSE its class is unchecked against measurements", "RPA+rSE": -0.27, "RPA": -0.21, "r²SCAN+rVV10": -0.32, "rev-vdW-DF2": -0.29, "RPBE-D3": -0.34, "HSE06-D3": -0.43, "ωB97M-V": -0.36}, {"member": "SiCl4", "note": "0.7 per nm²; no bond to the surface; in r²SCAN+rVV10 its class is unchecked against measurements; in RPA+rSE its class is unchecked against measurements", "RPA+rSE": -0.27, "RPA": -0.22, "r²SCAN+rVV10": -0.33, "rev-vdW-DF2": -0.28, "RPBE-D3": -0.34, "HSE06-D3": -0.45, "ωB97M-V": -0.36}], "agreement": {"margin": 0.05, "all methods": {"on_each_member's_sign": {"agree": 2, "disagree": 0}, "on_each_pair's_order": {"agree": 0, "disagree": 0, "too_close_to_tell": 1}}, "RPA against RPA+rSE": {"on_each_member's_sign": {"agree": 2, "disagree": 0}, "on_each_pair's_order": {"agree": 0, "disagree": 0, "too_close_to_tell": 1}, "mean_difference": 0.055, "mean_absolute_difference_as_percent_of_the_mean_size": 20.4, "mean_absolute_difference_in_changes_between_members_as_percent_of_their_mean_size": null}, "r²SCAN+rVV10 against RPA+rSE": {"on_each_member's_sign": {"agree": 2, "disagree": 0}, "on_each_pair's_order": {"agree": 0, "disagree": 0, "too_close_to_tell": 1}, "mean_difference": -0.055, "mean_absolute_difference_as_percent_of_the_mean_size": 20.4, "mean_absolute_difference_in_changes_between_members_as_percent_of_their_mean_size": null}, "rev-vdW-DF2 against RPA+rSE": {"on_each_member's_sign": {"agree": 2, "disagree": 0}, "on_each_pair's_order": {"agree": 0, "disagree": 0, "too_close_to_tell": 1}, "mean_difference": -0.015, "mean_absolute_difference_as_percent_of_the_mean_size": 5.6, "mean_absolute_difference_in_changes_between_members_as_percent_of_their_mean_size": null}, "RPBE-D3 against RPA+rSE": {"on_each_member's_sign": {"agree": 2, "disagree": 0}, "on_each_pair's_order": {"agree": 0, "disagree": 0, "too_close_to_tell": 1}, "mean_difference": -0.07, "mean_absolute_difference_as_percent_of_the_mean_size": 25.9, "mean_absolute_difference_in_changes_between_members_as_percent_of_their_mean_size": null}, "HSE06-D3 against RPA+rSE": {"on_each_member's_sign": {"agree": 2, "disagree": 0}, "on_each_pair's_order": {"agree": 0, "disagree": 0, "too_close_to_tell": 1}, "mean_difference": -0.17, "mean_absolute_difference_as_percent_of_the_mean_size": 63.0, "mean_absolute_difference_in_changes_between_members_as_percent_of_their_mean_size": null}, "ωB97M-V against RPA+rSE": {"on_each_member's_sign": {"agree": 2, "disagree": 0}, "on_each_pair's_order": {"agree": 0, "disagree": 0, "too_close_to_tell": 1}, "mean_difference": -0.09, "mean_absolute_difference_as_percent_of_the_mean_size": 33.3, "mean_absolute_difference_in_changes_between_members_as_percent_of_their_mean_size": null}}}]}